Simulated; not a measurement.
{"formula": "CrTiSe3", "space_group": "P2_1/m", "property": "magnetic ground state among collinear orders", "method": {"name": "r²SCAN", "program": "dft", "known_error": "On metals of V to Ni other than oxides and halides in our tests, it told rightly whether a magnet has a net moment or is an antiferromagnet in 82 of 96, made strong magnets' net moments 14% too large on average, and gave moments to 13 of 22 that have no magnetic order. Its competing phases and elements may have used any of our builds. Put on one zero, their energies agreed within 0.13 meV per atom in nine of ten, but about one magnetic run in fifty ended in another state."}, "notes": ["The moments are spins alone, and a site's is that within a sphere whose radius is about 0.4 of its atom's shortest bond.", "A label such as Se1 counts that element's sites, in the structure's order.", "The polarisation is averaged over about 0.1 eV.", "r²SCAN can give a metal moments that are too large, or that the real one lacks, and can choose the wrong order."], "caution": "Some of these results are doubtful; see the notes after them.", "values": {"magnetic_order": "ferromagnetic", "kind_of_order_is_decided_in_this_method": true, "net_moment_μB_per_formula_unit": 4.0, "magnetisation_T": 0.45, "site_moments_μB": {"Cr": 3.06, "Ti": 0.69, "Se1": -0.08, "Se2": -0.05, "Se3": -0.13}, "spin_polarisation_at_fermi_level_percent": 100, "whole_band_gap_of_the_insulating_spin_eV": 0.99, "list_of_orders": [{"order": "parallel spins", "energy_meV_per_magnetic_atom": 0}, {"order": "spins opposed in none of the Cr–Ti pairs at 3.24 Å, none of the Cr–Cr pairs at 3.56 Å, all at 3.91 Å, none of the Cr–Ti pairs at 4.73 Å and none at 4.87 Å", "energy_meV_per_magnetic_atom": 13.9}, {"order": "spins opposed in none of the Cr–Ti pairs at 3.24 Å, all of the Cr–Cr pairs at 3.56 Å, none at 3.91 Å, all of the Cr–Ti pairs at 4.73 Å and none at 4.87 Å", "energy_meV_per_magnetic_atom": 27}, {"order": "spins opposed in all of the Cr–Ti pairs at 3.24 Å, none of the Cr–Cr pairs at 3.56 Å, all at 3.91 Å, all of the Cr–Ti pairs at 4.73 Å and all at 4.87 Å", "energy_meV_per_magnetic_atom": 40}, {"order": "Cr opposed to Ti (spins opposed in all of the Cr–Ti pairs at 3.24 Å, none of the Cr–Cr pairs at 3.56 Å, none at 3.91 Å, all of the Cr–Ti pairs at 4.73 Å and all at 4.87 Å)", "energy_meV_per_magnetic_atom": 42}]}, "structure": {"cell": {"a": 6.501, "b": 3.639, "c": 9.076, "beta": 104.04}, "sites": [["Cr", "2e", 0.23, 0.25, 0.4864], ["Ti", "2e", 0.373, 0.25, 0.854], ["Se", "2e", 0.5344, 0.25, 0.3424], ["Se", "2e", 0.7529, 0.25, 0.9973], ["Se", "2e", 0.9861, 0.25, 0.6646]], "relaxed_in": "r²SCAN", "starting_structure": "a guess, made by putting other elements into another crystal's structure, and relaxing or resizing it with learned potentials"}, "ground_state": {"method": "r²SCAN", "program": "dft", "energy_above_hull_meV_per_atom": 3}, "notes_on_the_results": {"notes": ["By their coarse meshes of k-points, the list's energies can be several meV off.", "This is the lowest state found from 20 collinear starts. The list's distances and energies, per Cr or Ti atom, are from rougher runs with fewer k-points, on the structure relaxed from parallel spins. With the two compared states relaxed and with the full k-points, the best other state lies 12.6 meV per Cr or Ti atom higher. The list leaves out further states, from +41 up.", "It is a half-metal, with its gap in the minority spin.", "The ground state's bands, in r²SCAN, touch or overlap only slightly, and that functional can close a real gap."]}}